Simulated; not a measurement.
{"title": "Ordered monolayers of R–SH (R = undecyl) on bare Ir(111)", "method": "Plane-wave PAW DFT in VASP 6.6.1, at 0 K with no vibrations. rev-vdW-DF2 relaxed the structures, and r²SCAN+rVV10, optB88-vdW and BEEF-vdW are single points on those. The three vdW-DFs use VASP's recommended PAW datasets at 500 eV, and r²SCAN+rVV10 harder ones at 600 eV. The single points have real-space projectors, a dipole correction and on a metal a finer mesh of k-points than the relaxations. Smearing is Gaussian, of 0.15 eV on a metal and otherwise 0.03, and energies are extrapolated to none. At each density, rigid molecules with extended chains were packed from random starts, the learned potential PET-MAD-S with D3 relaxed and varied the best of those, and DFT relaxed the lowest few. The free molecule is the lowest of up to four conformers, with its chain extended.", "known_errors": "This kind of calculation missed our marks against measured monolayers, each of which was compared at its measured density, or else at the one with the lowest energy per molecule. For 33 layers the change of work function was off by 0.5 to 0.6 eV (69 to 87%, by the functional), mostly too negative, which is about as poor as guessing one value. Only 8 of those were measured from a clean face, and there rev-vdW-DF2 was off by 0.4 eV (56%). The tilts of 22 were off by 23° (109%), mostly too large. The thicknesses of 13 were off by 18%, and the densities of 18 by 19%, both mostly too small. The energies are unchecked. A second, harder search of 55 random layers found a packing over 0.1 eV lower for 3 of them, by up to 0.3 eV (16%). It moved their changes of work function, which depend strongly on the packing, by about 0.14 eV (12%) on average, and by up to 1.6 eV. Finer k-points moved 16 layers' energies by at most 0.02 eV (0.3% on average). The layer is a perfect crystal with at most three molecules in its cell, on a flat face. So small a cell can space the heads unevenly, which overstates a layer's crowding. A real layer has disordered chains, domains and pinholes, and may rebuild the face, as thiolates do on Cu, Ag and Au by binding adatoms. The search started from the stated form of the head, with acidic protons free to move, so another form may be lower. No barrier to forming the layer, or to its falling apart, was calculated. The energies leave out the entropy that a gas loses on binding, and any solvent, so they don't by themselves say which density forms. ", "face": {"name": "bare Ir(111)", "made": "The slab was cut from the bulk crystal, with 4 atomic layers. The lowest 2 are held at the bulk's places. It keeps the lattice constants of r²SCAN+rVV10, and was relaxed again in each layer's own cell."}, "molecule": {"formula": "C₁₁H₂₄S", "smiles": "SCCCCCCCCCCC", "R": "undecyl"}, "equation": "R–SH → RS* + ½ H₂", "notation": "* marks what is on the face, and a negative energy is downhill from the clean face and the gas. A tilt is from the face's normal, and the thickness runs from the clean face's highest atom to each molecule's highest, both other than H, and is averaged over the cell's molecules. The change of work function is that of the vacuum level over the face, against that under the slab.", "layers": [{"molecules_per_nm²": 5.24, "area_per_molecule_Å²": 19.1, "molecules_in_the_cell": 1, "k_points": "10×10", "energy_of_the_equation_per_molecule_eV": {"rev-vdW-DF2": -2.43, "r²SCAN+rVV10": -2.55, "optB88-vdW": -2.7, "BEEF-vdW": -2.03}, "energy_per_area_in_rev-vdW-DF2_eV_per_nm²": -12.7, "change_of_work_function_eV": {"rev-vdW-DF2": -2.38, "r²SCAN+rVV10": -2.37, "optB88-vdW": -2.34, "BEEF-vdW": -2.2}, "work_function_of_the_clean_slab_eV": {"rev-vdW-DF2": 5.79, "r²SCAN+rVV10": 5.64, "optB88-vdW": 5.77, "BEEF-vdW": 5.72}, "tilt_of_each_tail_degrees": [3], "thickness_Å": 16.0, "gauche_bonds_within_the_cell's_tails": 0, "each_molecule's_bonds_to_the_face_Å": ["S–Ir 2.35, S–Ir 2.35, S–Ir 2.91"], "packings_relaxed_with_the_potential": 52, "DFT's_other_packings_above_it_eV_per_molecule": [0.0, 0.05]}, {"molecules_per_nm²": 4.49, "area_per_molecule_Å²": 22.3, "molecules_in_the_cell": 2, "k_points": "5×9", "energy_of_the_equation_per_molecule_eV": {"rev-vdW-DF2": -2.59, "r²SCAN+rVV10": -2.75, "optB88-vdW": -2.87, "BEEF-vdW": -2.0}, "energy_per_area_in_rev-vdW-DF2_eV_per_nm²": -11.6, "change_of_work_function_eV": {"rev-vdW-DF2": -2.09, "r²SCAN+rVV10": -2.07, "optB88-vdW": -2.04, "BEEF-vdW": -1.93}, "work_function_of_the_clean_slab_eV": {"rev-vdW-DF2": 5.78, "r²SCAN+rVV10": 5.64, "optB88-vdW": 5.77, "BEEF-vdW": 5.72}, "tilt_of_each_tail_degrees": [38, 37], "thickness_Å": 13.1, "gauche_bonds_within_the_cell's_tails": 0, "each_molecule's_bonds_to_the_face_Å": ["S–Ir 2.34, S–Ir 2.35", "S–Ir 2.35, S–Ir 2.36, S–Ir 2.92"], "packings_relaxed_with_the_potential": 80, "DFT's_other_packings_above_it_eV_per_molecule": [0.02, 0.03]}, {"molecules_per_nm²": 3.93, "area_per_molecule_Å²": 25.5, "molecules_in_the_cell": 1, "k_points": "9×9", "energy_of_the_equation_per_molecule_eV": {"rev-vdW-DF2": -2.68, "r²SCAN+rVV10": -2.84, "optB88-vdW": -2.96, "BEEF-vdW": -2.05}, "energy_per_area_in_rev-vdW-DF2_eV_per_nm²": -10.5, "change_of_work_function_eV": {"rev-vdW-DF2": -1.96, "r²SCAN+rVV10": -1.95, "optB88-vdW": -1.91, "BEEF-vdW": -1.8}, "work_function_of_the_clean_slab_eV": {"rev-vdW-DF2": 5.78, "r²SCAN+rVV10": 5.63, "optB88-vdW": 5.76, "BEEF-vdW": 5.72}, "tilt_of_each_tail_degrees": [47], "thickness_Å": 11.7, "gauche_bonds_within_the_cell's_tails": 0, "each_molecule's_bonds_to_the_face_Å": ["S–Ir 2.34, S–Ir 2.35"], "packings_relaxed_with_the_potential": 59, "DFT's_other_packings_above_it_eV_per_molecule": [0.04, 0.1]}], "between_the_densities": {"molecules_per_nm²_with_the_lowest_energy_per_molecule": {"rev-vdW-DF2": 3.93, "r²SCAN+rVV10": 3.93, "optB88-vdW": 3.93, "BEEF-vdW": 3.93}, "one_density_is_within_0.05_eV_of_the_lowest_in_every_method": true, "energy_of_each_added_molecule_eV": {"from 3.93 to 4.49 per nm²": {"rev-vdW-DF2": -2.0, "r²SCAN+rVV10": -2.1, "optB88-vdW": -2.3, "BEEF-vdW": -1.7}, "from 4.49 to 5.24 per nm²": {"rev-vdW-DF2": -1.5, "r²SCAN+rVV10": -1.4, "optB88-vdW": -1.7, "BEEF-vdW": -2.3}}, "note": "An added molecule's energy is a small difference between two layers, which magnifies their errors several times."}, "structure_of_one_layer": {"molecules_per_nm²": 4.49, "cell_Å": [[-9.488, -2.348, 0.0], [0.0, -4.695, 0.0], [0.0, 0.0, 42.0]], "atoms_Å": ["Ir -2.71 -3.13 1.00 held", "Ir -1.36 -3.91 3.21 held", "Ir -0.01 -4.70 5.42", "Ir -8.16 -3.16 7.59", "Ir 0.00 -3.13 1.00 held", "Ir -8.13 -6.26 3.21 held", "Ir -6.77 -2.35 5.41", "Ir -5.42 -3.12 7.72", "Ir -1.36 -0.78 1.00 held", "Ir 0.00 -1.57 3.21 held", "Ir -8.12 -4.70 5.42", "Ir -6.80 -5.49 7.72", "Ir -6.78 -5.48 1.00 held", "Ir -5.42 -1.57 3.21 held", "Ir -4.06 -2.36 5.45", "Ir -2.71 -3.13 7.72", "Ir -8.13 -3.13 1.00 held", "Ir -6.78 -3.91 3.21 held", "Ir -5.43 -4.69 5.45", "Ir -4.06 -5.48 7.58", "Ir -5.42 -3.13 1.00 held", "Ir -4.07 -3.91 3.21 held", "Ir -2.72 -4.69 5.41", "Ir -1.34 -0.78 7.71", "Ir -4.07 -5.48 1.00 held", "Ir -2.71 -1.57 3.21 held", "Ir -1.36 -2.34 5.44", "Ir 0.03 -3.10 7.57", "S -2.10 0.33 9.62", "C -0.74 1.07 10.62", "C -0.07 -0.01 11.47", "C 0.83 0.62 12.53", "C 1.55 -0.40 13.41", "C 2.36 0.27 14.52", "C 3.11 -0.70 15.42", "C 3.89 0.01 16.53", "C 4.67 -0.92 17.45", "C 5.43 -0.18 18.55", "C 6.22 -1.10 19.48", "C 6.95 -0.33 20.59", "H -0.01 1.58 9.96", "H -1.23 1.84 11.23", "H -0.84 -0.63 11.96", "H 0.51 -0.68 10.81", "H 0.23 1.29 13.17", "H 1.58 1.27 12.03", "H 2.20 -1.04 12.78", "H 0.80 -1.09 13.86", "H 3.08 0.98 14.06", "H 1.68 0.89 15.14", "H 3.81 -1.32 14.82", "H 2.40 -1.42 15.88", "H 4.59 0.74 16.07", "H 3.19 0.62 17.13", "H 3.98 -1.66 17.91", "H 5.39 -1.52 16.85", "H 4.71 0.42 19.15", "H 6.12 0.56 18.09", "H 5.54 -1.84 19.93", "H 6.95 -1.68 18.89", "H 7.53 -1.01 21.24", "H 7.65 0.41 20.16", "H 6.24 0.22 21.23", "S -6.35 -2.08 9.62", "C -5.20 -1.15 10.73", "C -4.46 -2.05 11.71", "C -3.72 -1.23 12.77", "C -2.92 -2.09 13.75", "C -2.17 -1.27 14.81", "C -1.35 -2.12 15.77", "C -0.61 -1.32 16.83", "C 0.20 -2.19 17.79", "C 0.93 -1.39 18.88", "C 1.71 -2.28 19.85", "C 2.43 -1.48 20.94", "H -4.51 -0.56 10.11", "H -5.87 -0.43 11.26", "H -5.17 -2.75 12.20", "H -3.75 -2.68 11.14", "H -4.45 -0.61 13.34", "H -3.05 -0.51 12.27", "H -2.19 -2.70 13.19", "H -3.59 -2.81 14.25", "H -1.51 -0.53 14.30", "H -2.90 -0.66 15.38", "H -0.62 -2.73 15.19", "H -2.02 -2.86 16.26", "H 0.07 -0.59 16.34", "H -1.33 -0.71 17.40", "H -0.48 -2.92 18.27", "H 0.93 -2.79 17.22", "H 0.20 -0.78 19.44", "H 1.62 -0.67 18.40", "H 1.01 -3.00 20.32", "H 2.44 -2.88 19.28", "H 3.00 -2.14 21.61", "H 3.14 -0.76 20.50", "H 1.71 -0.91 21.55"]}, "run_times": ["rev-vdW-DF2 relaxation of a molecule in VASP, with the learned potential PET-MAD-S choosing the steps, 2 runs (36 atoms): 299 to 651 s each on 32 vCPUs (AMD EPYC).", "single points of a molecule in VASP, in rev-vdW-DF2, optB88-vdW, BEEF-vdW (36 atoms): 422 s on 32 vCPUs (AMD EPYC).", "single points of a molecule in VASP, in r²SCAN+rVV10 (36 atoms): 440 s on 32 vCPUs (AMD EPYC).", "rev-vdW-DF2 relaxation of a molecule in VASP, with the learned potential PET-MAD-S choosing the steps (2 atoms): 160 s on 8 vCPUs (AMD EPYC).", "single points of a molecule in VASP, in rev-vdW-DF2, optB88-vdW, BEEF-vdW (2 atoms): 206 s on 8 vCPUs (AMD EPYC).", "single points of a molecule in VASP, in r²SCAN+rVV10 (2 atoms): 183 s on 8 vCPUs (AMD EPYC).", "search over packings with the learned potential PET-MAD-S and D3, 2 runs (47 to 51 atoms): 214 to 240 s each on 16 vCPUs (AMD EPYC).", "rev-vdW-DF2 relaxation in VASP, with the learned potential PET-MAD-S choosing the steps, 10 runs (12 to 47 atoms): 417 to 3,581 s each on 16 vCPUs (AMD EPYC, Intel Xeon).", "single points in VASP, in rev-vdW-DF2, optB88-vdW, BEEF-vdW, 5 runs (12 to 47 atoms): 1,481 to 3,554 s each on 16 vCPUs (AMD EPYC).", "single points in VASP, in r²SCAN+rVV10, 6 runs (12 to 98 atoms): 1,293 to 7,820 s each on 32 vCPUs (AMD EPYC, Intel Xeon).", "single points in VASP, in rev-vdW-DF2, with spin (47 atoms): 935 s on 16 vCPUs (AMD EPYC).", "search over packings with the learned potential PET-MAD-S and D3 (98 atoms): 438 s on 32 vCPUs (AMD EPYC).", "rev-vdW-DF2 relaxation in VASP, with the learned potential PET-MAD-S choosing the steps, 6 runs (51 to 98 atoms): 689 to 2,762 s each on 32 vCPUs (AMD EPYC, Intel Xeon).", "single points in VASP, in rev-vdW-DF2, optB88-vdW, BEEF-vdW, 3 runs (51 to 98 atoms): 1,609 to 3,601 s each on 32 vCPUs (AMD EPYC).", "single points in VASP, in rev-vdW-DF2, with spin, 2 runs (51 to 98 atoms): 1,057 to 1,289 s each on 32 vCPUs (AMD EPYC)."]}